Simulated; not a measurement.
{"formula": "LaAu8Al2", "space_group": "P-1", "property": "orbital make-up of the electronic states", "method": {"name": "r²SCAN, with Löwdin's projections of the states", "program": "our DFT code", "known_error": "In our tests on 61 crystals, our DFT code and VASP agreed within 0.05 eV on a centre and 1 point on a share nine times in ten, but another choice of orbitals often changes a share by 10 to 60% of itself, and typically moves a centre by 0.1 eV, or by 0.3 for an early metal's d and 0.7 for a metal's p."}, "notes": ["Our DFT code projects the states on free atoms' orbitals, made orthogonal by Löwdin's method, and our own script averages over energy, so counts and shares are approximate.", "A shell's centre is the mean energy of the middle 80% of its filled states, over all its element's atoms, and its marks are the means around their 10% and 90% points. Its count includes its share of the bonds, so a formally empty shell has one too.", "Energies are from the Fermi level, and states are counted down to −12 eV, or −17 for La 5d and Al 3p. A shell may have gaps between its marks, so its centre is a mean and needn't be a level. Weight in a distant band can pull a mark far out, and the centre too.", "Densities of states are of both spins, and are converged to about 5%, except beside narrow peaks and in dips. Those at the Fermi level are averaged over about 0.1 eV, so beside a steep edge they take in its tail.", "The d shell of La is wide enough to take in part of the neighbours' states, so its weight in the filled states and at the Fermi level can be too high.", "The f shell of La is empty in the free atom, so its count is mixed in from other states, and its weight in the filled states and at the Fermi level depends much on the projection.", "These states are calculated without spin–orbit coupling, which would split Au 5d."], "caution": "Some of these results are doubtful; see the notes after them.", "values": {"filled_shells": {"La 5d": {"electrons_per_atom": 2.3, "centre_eV": -3.35, "lower_mark_eV": -7.0, "upper_mark_eV": -0.4}, "La 4f": {"electrons_per_atom": 0.2, "centre_eV": -2.69, "lower_mark_eV": -6.1, "upper_mark_eV": -0.3}, "Au 5d": {"electrons_per_atom": 9.7, "centre_eV": -4.97, "lower_mark_eV": -6.6, "upper_mark_eV": -3.2}, "Al 3p": {"electrons_per_atom": 2.4, "centre_eV": -4.29, "lower_mark_eV": -7.5, "upper_mark_eV": -0.7}}, "states_at_the_fermi_level_per_eV_per_atom": 0.31, "mean_states_per_eV_per_atom_in_ranges_from_the_fermi_level": {"−1.5 to 0 eV": 0.29, "−0.3 to 0 eV": 0.29, "0 to 0.3 eV": 0.35, "0 to 1.5 eV": 0.36}, "shares_at_the_fermi_level_percent": {"Al 3p": 19, "Au 5d": 17, "La 5d": 17, "La 4f": 3, "the rest": 43}, "states_at_the_fermi_level_per_eV_per_atom_of_its_element": {"La 5d": 0.58, "La 4f": 0.09, "Au 5d": 0.074, "Al 3p": 0.33}}, "structure": {"cell": {"a": 5.466, "b": 5.564, "c": 8.32, "alpha": 93.84, "beta": 107.94, "gamma": 117.54}, "sites": [["La", "1a", 0, 0, 0], ["Au", "2i", 0.2014, 0.0928, 0.4082], ["Au", "2i", 0.2093, 0.5847, 0.3118], ["Au", "2i", 0.3394, 0.6464, 0.003], ["Au", "2i", 0.3491, 0.8671, 0.7055], ["Al", "2i", 0.3042, 0.3893, 0.7094]], "relaxed_in": "r²SCAN", "starting_structure": "a guess, made by putting other elements into another crystal's structure, and relaxing or resizing it with learned potentials"}, "ground_state": {"method": "r²SCAN", "program": "our DFT code", "energy_above_hull_meV_per_atom": 0, "magnetic_order": "none"}, "notes_on_the_results": {"notes": ["Within 1.5 eV of the Fermi level the density of states, per eV and atom and averaged over about 0.1 eV, is highest (0.40) at +0.50 eV. Within 1.5 eV of the Fermi level it is lowest (0.26) at −0.75 eV.", "The rest of the states lies in shells that aren't named, such as most elements' outer s, or in no orbital, as between the atoms. At the Fermi level it is so large that the named shells are a poor description. Most metals' empty p shells aren't projected on, so their neighbours' counts and shares take in part of that weight.", "The remaining notes are on the crystal's structure and ground state.", "The crystal's relaxation moved far from the starting structure."]}, "run_times": {"this_property": ["Our DFT code, r²SCAN single point with density of states (11 atoms, 320 k-points, 1,764-point k-mesh for the density of states): 82 s on 16 vCPUs (AMD EPYC)."]}}